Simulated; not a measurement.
{"material": "Cmcm CaPtO₃(110) on Pca2₁ ZrO₂(110)", "family": "junctions of semiconductors and insulators", "design": {"substrate": "ZrO2 Pca2_1", "film": "CaPtO3", "fit": 1}, "method": "One abrupt interface between two stoichiometric slabs in vacuum, at 0 K, with the film strained to the substrate. Indices are on the axes of each space group's standard setting. Each crystal was relaxed beforehand in r²SCAN+rVV10 in VASP. The learned potential PET-MAD ranked its faces and endings, and with D3 chose the arrangement, and but for magnetic metals and some other magnets set the film's thinning and inner displacements and each slab's far face, which DFT holds as they are. r²SCAN+rVV10 in our DFT code (PAW, 480 eV, dipole correction) relaxed up to 6 Å on each side of the interface, and the same atoms of each slab alone, for up to three pairs of endings. The values are those of the pair with the highest work of separation less the cost of its two cuts, which is the potential's less what the bare slabs gain in DFT. Band edges are those of the unstrained bulk crystals in HSE06, plus any spin–orbit shift from r²SCAN in VASP, lined up by the atoms' potentials in each slab's middle, and followed to the interface along any field there.", "check_against_measurements": {"summary": "The valence offsets were compared with published measurements on 103 pairs, whatever face was measured, and the conduction offsets on 40, many of them derived from measured gaps. They were 0.91 and 0.93 eV off (root mean square). Half of the valence offsets were within 0.38 eV, but 19 missed by over 1 eV, and the worst by 3.9 eV. Sorted afterwards, those with a face that is said to be made neutral by a partly filled plane, or with a warning of a field, did no better than predicting no change, and those with a gap of over 6 eV were about 1.2 eV off. The work and the dipole are unchecked. About a fifth of the library was added after this comparison: most of its magnets, ordered alloys and semimetals, every crystal of over 24 atoms, and those with Pr, Nd or a noble gas.", "properties": {"valence offset": {"bar": "missed, with a mean error in a change of 0.92 eV, against a bar of 0.35 and 1.76 for predicting no change", "least_change_taken_as_resolved": "0.95 eV"}, "conduction offset": {"bar": "missed, with a mean error in a change of 0.70 eV, against a bar of 0.35 and 1.42 for predicting no change", "least_change_taken_as_resolved": "0.95 eV"}}}, "known_limit": "Our DFT code often warns that a k-mesh, which is shifted off Γ, lacks the crystal's symmetry. For 107 bulk crystals with that warning, the HSE06 gaps were within 0.1 eV of VASP's. Its effect on the slabs is untested.", "warnings": ["Nothing tests how far the two crystals would react in time, or whether this interface could be grown. Other faces, endings or oxygen contents can give very different values."], "caution": "Some of these results are doubtful; see the notes after them.", "substrate": {"formula": "ZrO2", "space_group": "Pca2_1", "lattice_lengths_A": [5.272, 5.064, 5.085], "face": "(110)", "cells_in_the_ending": 1, "outer_planes_before_relaxing": "ZrO₃, Zr at 0.4 Å, O at 0.9 Å, O at 1.3 Å", "on_the_relaxed_bare_face": "each element's outermost atom lies at a depth of 0.0 Å for O and 0.4 Å for Zr", "hse06_gap_eV": 5.5, "r2scan_rvv10_gap_without_spin_orbit_coupling_eV": 4.39, "spin_orbit_coupling_included": true, "bare_ionisation_energy_eV": 6.95, "bare_electron_affinity_eV": 1.45}, "film": {"formula": "CaPtO3", "space_group": "Cmcm", "lattice_lengths_A": [3.142, 9.849, 7.357], "face": "(110)", "cells_in_the_ending": 1, "outer_planes_before_relaxing": "O₂, Ca at 0.4 Å, Pt₂O at 1.0 Å, O at 1.4 Å", "on_the_relaxed_bare_face": "each element's outermost atom lies at a depth of 0.0 Å for O, 0.4 Å for Ca and 1.2 Å for Pt", "note": "The lattice lengths are the unstrained crystal's, and the bare levels the strained film's.", "hse06_gap_eV": 3.11, "r2scan_rvv10_gap_without_spin_orbit_coupling_eV": 1.64, "spin_orbit_coupling_included": true, "bare_ionisation_energy_eV": 6.37, "bare_electron_affinity_eV": 3.26}, "fit": "1 cell of CaPtO₃(110) on 1 of ZrO₂(110), with [1-10] along [001], in 37.2 Å² and 140 atoms; the film is strained by −0.6% and −1.6% in the plane and +0.8% along its normal", "values": {"valence_offset_eV": 1.47, "conduction_offset_eV": -0.92, "work_of_separation_J_per_m2": 2.58, "shortest_distance_across_A": 2.03, "interface_dipole_eV": 0.89, "alignment": "straddling (type I), with the lower conduction edge in CaPtO₃ and the higher valence edge in CaPtO₃"}, "standard_errors": {"work_of_separation_J_per_m2": 0.13, "valence_offset_eV": 0.05, "conduction_offset_eV": 0.05, "interface_dipole_eV": 0.08, "shortest_distance_across_A": 0.02}, "definitions": {"valence_offset_eV": "The film's valence edge less the substrate's.", "conduction_offset_eV": "The film's conduction edge less the substrate's.", "work_of_separation_J_per_m2": "The energy to part the interface into two relaxed slabs, with the film still strained.", "shortest_distance_across_A": "The shortest distance between an atom of the substrate and one of the film.", "interface_dipole_eV": "How far joining raises the film's levels against the substrate's, from where a common vacuum level puts them.", "standard_errors": "Rough allowances for tied endings, a field in a slab, charge in r²SCAN's bands or a semimetal's gap on the k-mesh. They aren't statistical, and leave out the method's own error."}, "search": ["the learned potential PET-MAD, with D3's dispersion, relaxed 96 placings of 4 pairs of endings, and has a work of separation of 2.67 J/m² for this one", "ZrO₂ ends, before relaxing and in one cell of its face, in ZrO₃, Zr at 0.4 Å, O at 0.9 Å, O at 1.3 Å", "CaPtO₃ ends, before relaxing and in one cell of its face, in O₂, Ca at 0.4 Å, Pt₂O at 1.0 Å, O at 1.4 Å"], "other_endings": ["in the same DFT with ZrO₂ ending in O, Zr₂O at 0.6 Å, O₂ at 0.9 Å, ZrO₃ at 2.4 Å, which ranks 0.00 J/m² behind: valence offset +1.41 eV, conduction offset −0.98 eV, dipole +0.72 eV and work of separation 2.72 J/m², with a bare ionisation energy of 7.05 eV for ZrO₂ and Pt–O nearest across (its joined cell's furthest atom, of O, moved 1.11 Å; less sure, for states deep in a bare slab's gap and the start of a reaction or of mixing)", "in the same DFT with ZrO₂ ending in O, Zr₂O at 0.6 Å, O₂ at 0.9 Å, ZrO₃ at 2.4 Å and CaPtO₃ ending in O, O at 0.8 Å, Ca at 1.1 Å, Pt₂O at 1.8 Å (the cut goes through a plane of O₂, and leaves it partly filled, with O), which ranks 0.04 J/m² behind: valence offset +1.37 eV, conduction offset −1.03 eV, dipole +1.05 eV and work of separation 2.84 J/m², with a bare ionisation energy of 7.05 eV for ZrO₂, a bare ionisation energy of 6.74 eV for CaPtO₃ and O–Zr nearest across (its joined cell's furthest atom, of O, moved 1.44 Å; less sure, for states deep in a bare slab's gap, a rearranged joined cell and the start of a reaction or of mixing)", "another pair of endings ties with the first, in this ranking or in the potential's alone, so its values could have come first"], "bonding": "shortest distance across 2.03 Å (Pt–O, the film's atom first); contacts within 1.17 times their covalent radii and 0.7 Å of both atoms' shortest: Pt–O 2.7 per nm² at 2.03 Å, O–Zr 5.4 per nm² at 2.06 Å, Ca–O 5.4 per nm² at 2.32–2.47 Å", "structure": {"cell_A": [[5.085, 0.0, 0.0], [0.0, 7.31, 0.0], [0.0, 0.0, 56.0]], "symbols": "O O O Zr Zr O O Zr Zr O O O O O O Zr Zr O O Zr Zr O O O O O O Zr Zr O O Zr Zr O O O O O O Zr Zr O O Zr Zr O O O O O O Zr Zr O O Zr Zr O O O O O Ca O Pt Pt O Ca O O O O Ca O Pt Pt O Ca O O O O Ca O Pt Pt O Ca O O O O Ca O Pt Pt O Ca O O O O Ca O Pt Pt O Ca O O O O Ca O Pt Pt O Ca O O O O Ca O Pt Pt O Ca O O O O Ca O Pt Pt O Ca O O", "substrate_atoms": 60, "positions_from_the_learned_potential_A": [[1.22, 3.36, 7.06], [3.44, 0.46, 7.1], [3.85, 3.26, 7.27], [0.04, 4.95, 7.51], [5.02, 1.58, 7.55], [0.86, 6.87, 7.61], [3.31, 5.37, 8.43], [2.55, 3.38, 8.85], [2.57, 7.21, 8.86], [1.28, 1.69, 9.17], [0.77, 4.56, 9.29], [3.85, 1.62, 9.29], [1.26, 6.86, 10.67], [3.26, 3.97, 10.72], [3.81, 6.76, 10.83], [0.03, 1.26, 10.98], [5.07, 5.09, 11.13], [0.71, 3.1, 11.58], [3.25, 1.59, 12.03], [2.55, 6.93, 12.54], [2.55, 3.4, 12.67], [1.27, 5.25, 12.8], [0.71, 0.7, 12.89], [3.81, 5.11, 12.92], [1.27, 3.08, 14.34], [3.25, 0.18, 14.37], [3.81, 2.94, 14.47], [0.01, 4.8, 14.6], [0.01, 1.26, 14.72], [0.71, 6.6, 15.23], [3.25, 5.1, 15.68], [2.55, 3.13, 16.2], [2.55, 6.9, 16.32], [1.27, 1.45, 16.45], [0.71, 4.2, 16.54], [3.81, 1.31, 16.58], [1.27, 6.58, 17.99], [3.25, 3.69, 18.03], [3.81, 6.45, 18.12], [0.01, 0.99, 18.25], [0.01, 4.77, 18.37], [0.71, 2.8, 18.88], [3.33, 1.3, 19.4], [2.57, 6.64, 19.84], [2.49, 3.1, 20.01], [1.24, 5.01, 20.05], [0.89, 0.5, 20.23], [3.77, 4.78, 20.18], [1.23, 3.09, 21.83], [3.63, 6.87, 21.63], [3.78, 2.71, 21.72], [4.96, 4.65, 21.86], [0.04, 1.11, 22.03], [0.97, 6.08, 22.69], [3.59, 4.73, 23.47], [2.65, 2.75, 23.67], [2.73, 6.74, 23.54], [1.51, 1.09, 23.37], [1.06, 3.53, 24.8], [3.97, 1.07, 23.69], [3.43, 2.96, 48.93], [3.43, 6.31, 48.94], [2.3, 0.98, 48.5], [0.44, 4.63, 48.21], [4.89, 6.42, 47.74], [4.89, 2.84, 47.74], [4.23, 0.98, 47.42], [2.53, 4.64, 47.43], [1.65, 2.49, 46.67], [1.65, 6.77, 46.67], [4.44, 3.1, 45.82], [4.44, 6.15, 45.82], [3.24, 0.97, 45.44], [1.77, 4.63, 45.13], [1.02, 6.45, 44.76], [1.02, 2.8, 44.76], [0.26, 0.97, 44.48], [3.76, 4.63, 44.05], [2.69, 2.48, 43.63], [2.69, 6.78, 43.63], [0.29, 3.12, 42.87], [0.29, 6.14, 42.87], [4.25, 0.97, 42.49], [2.73, 4.63, 42.0], [1.96, 6.46, 41.74], [1.96, 2.8, 41.74], [1.19, 0.97, 41.48], [4.76, 4.63, 40.99], [3.63, 2.48, 40.61], [3.63, 6.78, 40.61], [1.23, 3.12, 39.85], [1.23, 6.14, 39.85], [0.11, 0.97, 39.47], [3.67, 4.63, 38.98], [2.9, 6.46, 38.72], [2.9, 2.8, 38.72], [2.13, 0.97, 38.46], [0.61, 4.63, 37.97], [4.57, 2.48, 37.59], [4.57, 6.78, 37.59], [2.17, 3.12, 36.83], [2.17, 6.14, 36.83], [1.05, 0.97, 36.46], [4.61, 4.63, 35.97], [3.84, 6.46, 35.7], [3.84, 2.8, 35.7], [3.07, 0.97, 35.44], [1.55, 4.63, 34.95], [0.43, 2.48, 34.58], [0.43, 6.78, 34.57], [3.11, 3.12, 33.81], [3.11, 6.14, 33.81], [1.98, 0.97, 33.44], [0.46, 4.63, 32.95], [4.78, 6.46, 32.69], [4.78, 2.8, 32.69], [4.01, 0.97, 32.42], [2.49, 4.63, 31.93], [1.37, 2.48, 31.56], [1.37, 6.78, 31.56], [4.06, 3.14, 30.81], [4.04, 6.14, 30.81], [2.97, 1.0, 30.37], [1.4, 4.62, 29.95], [0.62, 6.46, 29.69], [0.65, 2.8, 29.66], [4.98, 0.97, 29.33], [3.46, 4.6, 28.92], [2.31, 2.44, 28.54], [2.3, 6.74, 28.65], [5.02, 3.16, 27.79], [5.0, 6.17, 27.81], [4.05, 1.04, 27.11], [2.38, 4.7, 26.98], [1.65, 6.54, 26.75], [1.63, 2.9, 26.66], [1.02, 1.02, 26.23], [4.43, 4.68, 25.81], [3.32, 2.67, 25.63], [3.2, 6.7, 25.54]], "relaxed_positions_A": [[1.22, 3.36, 7.06], [3.44, 0.46, 7.1], [3.85, 3.26, 7.27], [0.04, 4.95, 7.51], [5.02, 1.58, 7.55], [0.86, 6.87, 7.61], [3.31, 5.37, 8.43], [2.55, 3.38, 8.85], [2.57, 7.21, 8.86], [1.28, 1.69, 9.17], [0.77, 4.56, 9.29], [3.85, 1.62, 9.29], [1.26, 6.86, 10.67], [3.26, 3.97, 10.72], [3.81, 6.76, 10.83], [0.03, 1.26, 10.98], [5.07, 5.09, 11.13], [0.71, 3.1, 11.58], [3.25, 1.59, 12.03], [2.55, 6.93, 12.54], [2.55, 3.4, 12.67], [1.27, 5.25, 12.8], [0.71, 0.7, 12.89], [3.81, 5.11, 12.92], [1.27, 3.08, 14.34], [3.25, 0.18, 14.37], [3.81, 2.94, 14.47], [0.01, 4.8, 14.6], [0.01, 1.26, 14.72], [0.71, 6.6, 15.23], [3.25, 5.1, 15.68], [2.55, 3.13, 16.2], [2.55, 6.9, 16.32], [1.27, 1.45, 16.45], [0.71, 4.2, 16.54], [3.81, 1.31, 16.58], [1.27, 6.58, 17.99], [3.25, 3.69, 18.03], [3.81, 6.45, 18.12], [0.01, 0.99, 18.25], [0.01, 4.77, 18.37], [0.71, 2.8, 18.88], [3.34, 1.3, 19.42], [2.57, 6.64, 19.84], [2.49, 3.1, 20.01], [1.24, 5.01, 20.05], [0.9, 0.5, 20.23], [3.77, 4.78, 20.17], [1.24, 3.1, 21.83], [3.65, 6.85, 21.63], [3.79, 2.73, 21.73], [4.96, 4.67, 21.86], [0.04, 1.13, 22.03], [1.0, 6.06, 22.71], [3.61, 4.74, 23.49], [2.65, 2.75, 23.66], [2.75, 6.73, 23.56], [1.53, 1.08, 23.36], [1.06, 3.55, 24.78], [3.99, 1.07, 23.69], [3.44, 2.95, 48.91], [3.44, 6.3, 48.91], [2.31, 0.97, 48.48], [0.45, 4.62, 48.18], [4.89, 6.41, 47.71], [4.89, 2.83, 47.71], [4.24, 0.96, 47.4], [2.53, 4.62, 47.4], [1.66, 2.47, 46.65], [1.66, 6.76, 46.64], [4.44, 3.09, 45.79], [4.45, 6.14, 45.79], [3.25, 0.96, 45.42], [1.77, 4.61, 45.1], [1.03, 6.44, 44.73], [1.03, 2.79, 44.73], [0.27, 0.96, 44.45], [3.77, 4.61, 44.02], [2.7, 2.46, 43.6], [2.7, 6.76, 43.6], [0.3, 3.11, 42.84], [0.3, 6.12, 42.84], [4.26, 0.96, 42.47], [2.74, 4.61, 41.97], [1.97, 6.44, 41.71], [1.97, 2.79, 41.71], [1.2, 0.96, 41.45], [4.77, 4.61, 40.96], [3.64, 2.46, 40.59], [3.64, 6.76, 40.58], [1.24, 3.11, 39.82], [1.24, 6.12, 39.82], [0.11, 0.96, 39.45], [3.68, 4.61, 38.96], [2.91, 6.44, 38.69], [2.91, 2.79, 38.7], [2.14, 0.96, 38.43], [0.62, 4.61, 37.94], [4.58, 2.46, 37.57], [4.58, 6.76, 37.57], [2.18, 3.11, 36.81], [2.18, 6.12, 36.8], [1.05, 0.96, 36.43], [4.62, 4.61, 35.94], [3.85, 6.44, 35.68], [3.85, 2.79, 35.68], [3.08, 0.96, 35.42], [1.56, 4.61, 34.92], [0.43, 2.46, 34.55], [0.43, 6.76, 34.55], [3.12, 3.11, 33.79], [3.12, 6.12, 33.79], [1.99, 0.96, 33.41], [0.47, 4.61, 32.92], [4.79, 6.44, 32.66], [4.79, 2.79, 32.66], [4.02, 0.96, 32.4], [2.5, 4.61, 31.91], [1.37, 2.46, 31.53], [1.37, 6.76, 31.53], [4.07, 3.13, 30.78], [4.05, 6.11, 30.78], [2.96, 0.99, 30.37], [1.41, 4.61, 29.93], [0.63, 6.44, 29.67], [0.65, 2.78, 29.64], [4.97, 0.96, 29.32], [3.46, 4.58, 28.91], [2.3, 2.41, 28.51], [2.31, 6.7, 28.62], [5.01, 3.16, 27.77], [4.98, 6.16, 27.79], [3.99, 1.04, 27.18], [2.34, 4.68, 26.96], [1.6, 6.54, 26.74], [1.61, 2.89, 26.63], [0.95, 1.0, 26.27], [4.4, 4.67, 25.83], [3.3, 2.64, 25.61], [3.18, 6.73, 25.57]], "largest_force_eV_per_A": 0.056}, "notes_on_the_results": {"warnings": ["Alone, the slab of CaPtO₃ has states deep in its gap, as a face that isn't fully reconstructed does. Its bare levels, the dipole and the work may therefore be far from a real surface's, and so may the line-up where the crystals hardly bond.", "The crystals have begun to react or mix, and the values include that. These atoms have lost at least half of their shortest bonds to their own crystal, and are bonded to the other: 1 O of ZrO₂ (from Zr to Pt)."]}, "run_times": ["structure search with the learned potential PET-MAD and D3 (140 atoms): 738 s on 16 vCPUs (AMD EPYC).", "r²SCAN+rVV10 potentials and edges of a bulk crystal in our DFT code, 2 runs (10 to 12 atoms): 5 to 8 s each on 16 vCPUs (AMD EPYC, Intel Xeon).", "HSE06 band edges of a bulk crystal in our DFT code, 2 runs (10 to 12 atoms): 6 to 8 s each on 16 vCPUs (AMD EPYC).", "r²SCAN+rVV10 relaxation of a slab in our DFT code, 7 runs (60 to 140 atoms): 34 to 922 s each on 16 vCPUs (AMD EPYC, Intel Xeon).", "r²SCAN+rVV10 single point of a slab in our DFT code, 7 runs (60 to 140 atoms): 22 to 575 s each on 16 vCPUs (AMD EPYC, Intel Xeon)."]}